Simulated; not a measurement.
{"series": "added HX (5.6 per nm², or 3/2 for each (1×1) cell of the unreconstructed face), on hydroxylated monoclinic ZrO₂(001), with 7.5 bridging OH per nm²", "what_changes": "the halogen X", "about": "These values are gathered from the members' own records, and the series may have further members that aren't given here. A pair of members is compared in the methods that have both. The methods disagree on it if two put it in opposite orders, each by more than any stated margin, and it's otherwise too close to tell if one is within that margin. Signs are counted likewise. A percentage is null where the mean size is within the margin. Agreement between methods doesn't show that they're right.", "quantities": [{"quantity": "the mean energy of HX(g) → HX(surface, split or whole), in eV", "methods_and_checks": ["r²SCAN+rVV10, on the lowest structures that a search on learned potentials and DFT's relaxations found. A mean or a change counts from the starting surface. RPBE, rev-vdW-DF2 and HSE06 are single points on the r²SCAN+rVV10 structures and lattice, and of those only rev-vdW-DF2 has dispersion. The cell keeps the untreated lattice, so a modified layer can be strained. Energies have no zero-point, thermal or spin–orbit terms, and none is a barrier. These values haven't been checked against measurements."], "members": [{"member": "F", "note": "Back bonds broken in the cell: 2 (2 of them to the starting surface's bridging OH, NHₓ or F). Added atoms that lie beneath a neighbour, other than H on N, O or a halogen: 0. Still whole: 0 of the 6 HF. Formed, and still on the surface: 2 H₂O (2 bonded to an atom of the surface). Its own record lists a doubt.", "r²SCAN+rVV10": -1.57, "RPBE": -0.76, "rev-vdW-DF2": -1.34, "HSE06": -1.23}, {"member": "Cl", "note": "Back bonds broken in the cell: 4 (4 of them to the starting surface's bridging OH, NHₓ or F). Added atoms that lie beneath a neighbour, other than H on N, O or a halogen: 0. Still whole: 0 of the 6 HCl. New bonds among the surface's own atoms: 2 Zr–O. Formed, and still on the surface: 4 H₂O (4 bonded to an atom of the surface).", "r²SCAN+rVV10": -1.21, "RPBE": -0.48, "rev-vdW-DF2": -1.05, "HSE06": -0.9}], "agreement": {"margin": 0.03, "all methods": {"on_each_member's_sign": {"agree": 2, "disagree": 0}, "on_each_pair's_order": {"agree": 1, "disagree": 0}}, "RPBE against r²SCAN+rVV10": {"on_each_member's_sign": {"agree": 2, "disagree": 0}, "on_each_pair's_order": {"agree": 1, "disagree": 0}, "mean_difference": 0.77, "mean_absolute_difference_as_percent_of_the_mean_size": 55.4, "mean_absolute_difference_in_changes_between_members_as_percent_of_their_mean_size": 22.2}, "rev-vdW-DF2 against r²SCAN+rVV10": {"on_each_member's_sign": {"agree": 2, "disagree": 0}, "on_each_pair's_order": {"agree": 1, "disagree": 0}, "mean_difference": 0.195, "mean_absolute_difference_as_percent_of_the_mean_size": 14.0, "mean_absolute_difference_in_changes_between_members_as_percent_of_their_mean_size": 19.4}, "HSE06 against r²SCAN+rVV10": {"on_each_member's_sign": {"agree": 2, "disagree": 0}, "on_each_pair's_order": {"agree": 1, "disagree": 0}, "mean_difference": 0.325, "mean_absolute_difference_as_percent_of_the_mean_size": 23.4, "mean_absolute_difference_in_changes_between_members_as_percent_of_their_mean_size": 8.3}}}, {"quantity": "the rise of the vacuum level over the slab's inside, in eV", "methods_and_checks": ["r²SCAN+rVV10, on the lowest structures that a search on learned potentials and DFT's relaxations found. A mean or a change counts from the starting surface. RPBE, rev-vdW-DF2 and HSE06 are single points on the r²SCAN+rVV10 structures and lattice, and of those only rev-vdW-DF2 has dispersion. The cell keeps the untreated lattice, so a modified layer can be strained. Energies have no zero-point, thermal or spin–orbit terms, and none is a barrier. These values haven't been checked against measurements. A rebuilt layer's shift of levels depends on the structure that its search ended in, which all the methods share. In 76 such layers a second search moved it by a mean 22% (0.24 eV) in r²SCAN+rVV10, and by up to 2 eV, with a change of sign. It moved 78 plain overlayers' shifts by a mean 4%, and seven of those by 0.05 to 0.5 eV."], "members": [{"member": "F", "note": "Its own record lists a doubt.", "r²SCAN+rVV10": -0.16, "RPBE": -0.12, "rev-vdW-DF2": -0.17, "HSE06": -0.15}, {"member": "Cl", "r²SCAN+rVV10": 1.7, "RPBE": 1.71, "rev-vdW-DF2": 1.6, "HSE06": 1.74}], "agreement": {"margin": 0.03, "all methods": {"on_each_member's_sign": {"agree": 2, "disagree": 0}, "on_each_pair's_order": {"agree": 1, "disagree": 0}}, "RPBE against r²SCAN+rVV10": {"on_each_member's_sign": {"agree": 2, "disagree": 0}, "on_each_pair's_order": {"agree": 1, "disagree": 0}, "mean_difference": 0.025, "mean_absolute_difference_as_percent_of_the_mean_size": 2.7, "mean_absolute_difference_in_changes_between_members_as_percent_of_their_mean_size": 1.6}, "rev-vdW-DF2 against r²SCAN+rVV10": {"on_each_member's_sign": {"agree": 2, "disagree": 0}, "on_each_pair's_order": {"agree": 1, "disagree": 0}, "mean_difference": -0.055, "mean_absolute_difference_as_percent_of_the_mean_size": 5.9, "mean_absolute_difference_in_changes_between_members_as_percent_of_their_mean_size": 4.8}, "HSE06 against r²SCAN+rVV10": {"on_each_member's_sign": {"agree": 2, "disagree": 0}, "on_each_pair's_order": {"agree": 1, "disagree": 0}, "mean_difference": 0.025, "mean_absolute_difference_as_percent_of_the_mean_size": 2.7, "mean_absolute_difference_in_changes_between_members_as_percent_of_their_mean_size": 1.6}}}, {"quantity": "the energy to take off ZrX₄(g), in eV", "methods_and_checks": ["r²SCAN+rVV10. Each value is one local removal from the lowest structure that a search found, with ligands from within 5 Å. What stays behind was only relaxed, so a value is an upper bound, and can jump by several eV between members with the atom that was within reach and how well its hole heals. All the methods share those structures, so their agreement doesn't make such a jump a trend in etching. None has been checked against a measurement. RPBE, rev-vdW-DF2 and HSE06 are single points on the r²SCAN+rVV10 structures and lattice, and of those only rev-vdW-DF2 has dispersion. The cell keeps the untreated lattice, so a modified layer can be strained. Energies have no zero-point, thermal or spin–orbit terms, and none is a barrier."], "members": [{"member": "F", "note": "Bonds cut: 7 Zr–O and 5 Zr–F. It had none of its 4 ligands, and took 4 from other atoms. Its own record lists a doubt.", "r²SCAN+rVV10": 6.98, "RPBE": 2.79, "rev-vdW-DF2": 5.85, "HSE06": 5.39}, {"member": "Cl", "note": "Bonds cut: 5 Zr–O and 4 Zr–Cl. It had 2 of its 4 ligands, and took 2 from other atoms.", "r²SCAN+rVV10": 5.41, "RPBE": 1.36, "rev-vdW-DF2": 4.62, "HSE06": 3.57}], "agreement": {"margin": 0.03, "all methods": {"on_each_member's_sign": {"agree": 2, "disagree": 0}, "on_each_pair's_order": {"agree": 1, "disagree": 0}}, "RPBE against r²SCAN+rVV10": {"on_each_member's_sign": {"agree": 2, "disagree": 0}, "on_each_pair's_order": {"agree": 1, "disagree": 0}, "mean_difference": -4.12, "mean_absolute_difference_as_percent_of_the_mean_size": 66.5, "mean_absolute_difference_in_changes_between_members_as_percent_of_their_mean_size": 8.9}, "rev-vdW-DF2 against r²SCAN+rVV10": {"on_each_member's_sign": {"agree": 2, "disagree": 0}, "on_each_pair's_order": {"agree": 1, "disagree": 0}, "mean_difference": -0.96, "mean_absolute_difference_as_percent_of_the_mean_size": 15.5, "mean_absolute_difference_in_changes_between_members_as_percent_of_their_mean_size": 21.7}, "HSE06 against r²SCAN+rVV10": {"on_each_member's_sign": {"agree": 2, "disagree": 0}, "on_each_pair's_order": {"agree": 1, "disagree": 0}, "mean_difference": -1.72, "mean_absolute_difference_as_percent_of_the_mean_size": 27.7, "mean_absolute_difference_in_changes_between_members_as_percent_of_their_mean_size": 15.9}}}, {"quantity": "the energy to take off H₂O(g), in eV", "methods_and_checks": ["r²SCAN+rVV10. Each value is one local removal from the lowest structure that a search found, with ligands from within 5 Å. What stays behind was only relaxed, so a value is an upper bound, and can jump by several eV between members with the atom that was within reach and how well its hole heals. All the methods share those structures, so their agreement doesn't make such a jump a trend in etching. None has been checked against a measurement. RPBE, rev-vdW-DF2 and HSE06 are single points on the r²SCAN+rVV10 structures and lattice, and of those only rev-vdW-DF2 has dispersion. The cell keeps the untreated lattice, so a modified layer can be strained. Energies have no zero-point, thermal or spin–orbit terms, and none is a barrier."], "members": [{"member": "F", "note": "Bonds cut: 1 Zr–O. It had 2 of its 2 ligands already. Its own record lists a doubt.", "r²SCAN+rVV10": 1.16, "RPBE": 0.13, "rev-vdW-DF2": 0.96, "HSE06": 0.68}, {"member": "Cl", "note": "Bonds cut: 2 Zr–O. It had 2 of its 2 ligands already.", "r²SCAN+rVV10": 1.2, "RPBE": 0.7, "rev-vdW-DF2": 1.12, "HSE06": 0.94}], "agreement": {"margin": 0.03, "all methods": {"on_each_member's_sign": {"agree": 2, "disagree": 0}, "on_each_pair's_order": {"agree": 1, "disagree": 0}}, "RPBE against r²SCAN+rVV10": {"on_each_member's_sign": {"agree": 2, "disagree": 0}, "on_each_pair's_order": {"agree": 1, "disagree": 0}, "mean_difference": -0.765, "mean_absolute_difference_as_percent_of_the_mean_size": 64.8, "mean_absolute_difference_in_changes_between_members_as_percent_of_their_mean_size": 1325.0}, "rev-vdW-DF2 against r²SCAN+rVV10": {"on_each_member's_sign": {"agree": 2, "disagree": 0}, "on_each_pair's_order": {"agree": 1, "disagree": 0}, "mean_difference": -0.14, "mean_absolute_difference_as_percent_of_the_mean_size": 11.9, "mean_absolute_difference_in_changes_between_members_as_percent_of_their_mean_size": 300.0}, "HSE06 against r²SCAN+rVV10": {"on_each_member's_sign": {"agree": 2, "disagree": 0}, "on_each_pair's_order": {"agree": 1, "disagree": 0}, "mean_difference": -0.37, "mean_absolute_difference_as_percent_of_the_mean_size": 31.4, "mean_absolute_difference_in_changes_between_members_as_percent_of_their_mean_size": 550.0}}}]}